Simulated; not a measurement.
{"series": "Pairs of Al on a site of Hf with a defect on a site of Hf in polar Hf0.5Zr0.5O2 with its cations ordered, at the charge -2", "what_changes": "the partner", "about": "These values are gathered from the members' own records, and the series may have further members that aren't given here. A pair of members is compared in the methods that have both. The methods disagree on it if two put it in opposite orders, each by more than any stated margin, and it's otherwise too close to tell if one is within that margin. Signs are counted likewise. A percentage is null where the mean size is within the margin. Agreement between methods doesn't show that they're right.", "quantities": [{"quantity": "the relaxation volume with the Fermi level tied to the valence band's edge, in Å³", "methods_and_checks": ["Plane-wave PAW DFT, from supercells' stresses, with each method on its own lattice. Against measurements, and as a share of their mean size, HSE06 missed the volumes of 12 dopants in Si, Ge, GaAs and diamond by 20% on average, the pressure shifts of 16 levels in Si, Ge, GaAs and InP by 19%, and the traceless dipoles of 6 defects in Si and diamond by 26%, with every clear sign right. Most of those levels' shifts are largely the band's own. No other host was checked, and so no oxide or nitride."], "members": [{"member": "La on a site of Hf", "HSE06": 10.0, "DD-r²SCAN": 10.0, "r²SCAN": 10.2}, {"member": "Ti on a site of Hf", "HSE06": -0.3, "DD-r²SCAN": -0.4, "r²SCAN": -0.2}], "agreement": {"margin": 0.7, "all methods": {"on_each_member's_sign": {"agree": 1, "disagree": 0, "too_close_to_tell": 1}, "on_each_pair's_order": {"agree": 1, "disagree": 0}}, "DD-r²SCAN against HSE06": {"on_each_member's_sign": {"agree": 1, "disagree": 0, "too_close_to_tell": 1}, "on_each_pair's_order": {"agree": 1, "disagree": 0}, "mean_difference": -0.05, "mean_absolute_difference_as_percent_of_the_mean_size": 1.0, "mean_absolute_difference_in_changes_between_members_as_percent_of_their_mean_size": 1.0}, "r²SCAN against HSE06": {"on_each_member's_sign": {"agree": 1, "disagree": 0, "too_close_to_tell": 1}, "on_each_pair's_order": {"agree": 1, "disagree": 0}, "mean_difference": 0.15, "mean_absolute_difference_as_percent_of_the_mean_size": 2.9, "mean_absolute_difference_in_changes_between_members_as_percent_of_their_mean_size": 1.0}}}]}